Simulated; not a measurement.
{"formula": "CaY2PdO6", "space_group": "P2_1/c", "property": "orbital make-up of the electronic states", "method": {"name": "r²SCAN, with Löwdin's projections of the states", "program": "our DFT code", "known_error": "In our tests on 61 crystals, our DFT code and VASP agreed within 0.05 eV on a centre and 1 point on a share nine times in ten, but another choice of orbitals often changes a share by 10 to 60% of itself, and typically moves a centre by 0.1 eV, or by 0.3 for an early metal's d and 0.7 for a metal's p."}, "notes": ["Our DFT code projects the states on free atoms' orbitals, made orthogonal by Löwdin's method, and our own script averages over energy, so counts and shares are approximate.", "A shell's centre is the mean energy of the middle 80% of its filled states, over all its element's atoms, and its marks are the means around their 10% and 90% points. Its count includes its share of the bonds, so a formally empty shell has one too.", "What a shell has below the lowest energy that is counted, as in the 2s bands of N, O and F, is left out, so its count can be short.", "Energies are from the valence-band top, and states are counted down to −12 eV. A shell may have gaps between its marks, so its centre is a mean and needn't be a level. Weight in a distant band can pull a mark far out, and the centre too.", "The shares of the highest filled and the lowest empty state are means over any states that are degenerate with them. Those within 0.3 eV can differ, since a flatter band nearby can outweigh that state.", "The rest of the states lies in shells that aren't named, such as most elements' outer s, or in no orbital, as between the atoms. Most metals' empty p shells aren't projected on, so their neighbours' counts and shares take in part of that weight.", "The empty d shell of Ca is projected on for the shares, and not for the counts.", "The d shells of Ca and Y are wide enough to take in part of the neighbours' states, so their weight in the filled states can be too high.", "The remaining notes are on the crystal's structure and ground state.", "In our tests on compounds of Rh, Ir, Pd, Pt or Au with oxygen or a halogen, the gap in r²SCAN was typically 30 to 50% narrower than HSE06's, which may itself be too wide."], "caution": "The crystal's structure or ground state is in some doubt; see the notes after the results.", "structure": {"cell": {"a": 5.441, "b": 5.82, "c": 9.636, "beta": 124.69}, "sites": [["Y", "4e", 0.2643, 0.066, 0.7421], ["Ca", "2a", 0, 0, 0], ["Pd", "2d", 0.5, 0, 0.5], ["O", "4e", 0.1309, 0.0724, 0.2698], ["O", "4e", 0.2554, 0.6765, 0.0567], ["O", "4e", 0.4132, 0.2121, 0.0826]], "relaxed_in": "r²SCAN", "starting_structure": "a guess, made by putting other elements into a known structure and scaling its cell"}, "values": {"filled_shells": {"Y 4d": {"electrons_per_atom": 1.2, "centre_eV": -2.78, "lower_mark_eV": -4.8, "upper_mark_eV": -1.0}, "Pd 4d": {"electrons_per_atom": 7.8, "centre_eV": -3.59, "lower_mark_eV": -5.2, "upper_mark_eV": -0.4}, "O 2p": {"electrons_per_atom": 5.0, "centre_eV": -2.31, "lower_mark_eV": -4.7, "upper_mark_eV": -0.7}}, "shares_within_0.3_eV_of_the_valence_band_top_percent": {"O 2p": 63, "Pd 4d": 31, "Y 4d": 2, "Ca 3d": 1, "the rest": 2}, "shares_within_0.3_eV_of_the_conduction_band_bottom_percent": {"O 2p": 42, "Pd 4d": 41, "Y 4d": 6, "Ca 3d": 3, "the rest": 8}, "shares_of_the_highest_filled_state_percent": {"O 2p": 67, "Pd 4d": 30, "Y 4d": 1, "the rest": 2}, "shares_of_the_lowest_empty_state_percent": {"Pd 4d": 41, "O 2p": 38, "Y 4d": 8, "Ca 3d": 3, "the rest": 9}}, "ground_state": {"method": "r²SCAN", "program": "our DFT code", "energy_above_hull_meV_per_atom": 62, "magnetic_order": "none"}, "notes_on_the_results": {"notes": ["The remaining notes are on the crystal's structure and ground state.", "The crystal's relaxation moved far from the starting structure."]}, "run_times": {"this_property": ["Our DFT code, r²SCAN single point with density of states, 2 runs (20 atoms, 100 k-points, 700-point k-mesh for the density of states): 39 to 43 s each on 16 vCPUs (AMD EPYC).", "Of these, the runs added for the analysis of the shells (methods run: r²SCAN) used 10 vCPU-minutes.", "Of these, the runs added for the analysis of the band edges (methods run: r²SCAN) used 11 vCPU-minutes.", "A calculation may also rest on runs that weren't added for it."]}}